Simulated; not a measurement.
{"series": "incorporation of an adatom, as the crystal changes (dopant: Al; face: (001)-2×1; cover: none)", "what_changes": "the crystal", "about": "These values are gathered from the members' own records, and the series may have further members that aren't given here. A pair of members is compared in the methods that have both. The methods disagree on it if two put it in opposite orders, each by more than any stated margin, and it's otherwise too close to tell if one is within that margin. Signs are counted likewise. A percentage is null where the mean size is within the margin. Agreement between methods doesn't show that they're right.", "quantities": [{"quantity": "the incorporation energy, in eV", "methods_and_checks": ["Plane-wave PAW DFT on slabs in the DFT code, with no zero-point terms. A learned potential proposed the structures, r²SCAN+rVV10 converged them, and any other method is a single point on those. This sort of energy hasn't been checked against measurements. RPBE has no dispersion term, so can put a state that dispersion binds, as it does a large adsorbed molecule, far too high. The methods' agreement is therefore also counted without it."], "members": [{"member": "Ge", "r²SCAN+rVV10": -0.14, "HSE06-D3(BJ)": -0.15, "rev-vdW-DF2": -0.15, "RPBE": -0.17}, {"member": "Si", "r²SCAN+rVV10": -0.1, "HSE06-D3(BJ)": -0.12, "rev-vdW-DF2": 0.01, "RPBE": 0.01}], "agreement": {"margin": 0.03, "all methods but RPBE": {"on_each_member's_sign": {"agree": 1, "disagree": 0, "too_close_to_tell": 1}, "on_each_pair's_order": {"agree": 0, "disagree": 0, "too_close_to_tell": 1}}, "all methods": {"on_each_member's_sign": {"agree": 1, "disagree": 0, "too_close_to_tell": 1}, "on_each_pair's_order": {"agree": 0, "disagree": 0, "too_close_to_tell": 1}}, "HSE06-D3(BJ) against r²SCAN+rVV10": {"on_each_member's_sign": {"agree": 2, "disagree": 0}, "on_each_pair's_order": {"agree": 0, "disagree": 0, "too_close_to_tell": 1}, "mean_difference": -0.015, "mean_absolute_difference_as_percent_of_the_mean_size": 12.5, "mean_absolute_difference_in_changes_between_members_as_percent_of_their_mean_size": 25.0}, "rev-vdW-DF2 against r²SCAN+rVV10": {"on_each_member's_sign": {"agree": 1, "disagree": 0, "too_close_to_tell": 1}, "on_each_pair's_order": {"agree": 1, "disagree": 0}, "mean_difference": 0.05, "mean_absolute_difference_as_percent_of_the_mean_size": 50.0, "mean_absolute_difference_in_changes_between_members_as_percent_of_their_mean_size": 300.0}, "RPBE against r²SCAN+rVV10": {"on_each_member's_sign": {"agree": 1, "disagree": 0, "too_close_to_tell": 1}, "on_each_pair's_order": {"agree": 1, "disagree": 0}, "mean_difference": 0.04, "mean_absolute_difference_as_percent_of_the_mean_size": 58.3, "mean_absolute_difference_in_changes_between_members_as_percent_of_their_mean_size": 350.0}}}]}